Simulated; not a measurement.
{"film": "amorphous Ga₂O₃", "defect": "one H in an oxygen vacancy", "series": "Single H atoms in oxygen vacancies in amorphous Ga₂O₃, from site to site", "method": "Plane-wave PAW DFT in our DFT code, at the one k-point (¼, ¼, ¼) and at the film's own fixed lattice. r²SCAN found the structures, with the middle of a smooth cutoff at 330 eV in the searches and then at 540 eV. HSE06, DD-PBE0 and HISS are single points at those structures, at 510 eV. DD-PBE0 has 1/ε∞ = 0.307 of exact exchange, by the film's calculated ε∞, and HISS is a double range-separated hybrid. An even number of electrons was relaxed without spin, and then tested for a lower magnetic state in r²SCAN, but in the hybrids only at saddles with a narrow gap. \"HSE06, relaxed\" is no single point, but has each structure converged again in HSE06. At each charge DFT relaxed starting structures about the site, and for a full shell that stayed there a learned potential proposed more. The lowest form at the site was taken, which needn't be the lowest in the cell. Where hops were searched, it then settled, step by step, into any lower minimum that it reaches with its electrons kept, either over less than 0.2 eV or, if that minimum is no hop away, by a way no higher than its lowest hop. Values are for the settled form unless they say otherwise. Only forms with the H on metal were searched, and a hydroxyl beside trapped electrons may lie lower. Further electrons count as the defect's if a metal within 4.2 Å of the H has a good share of them, so their trap may be a new bond beside it. Some starts at −1 moved metals or an O by 1 to 3 Å to make room for one, and how fast such a form arises is unknown. The learned potential followed up only the first round of those starts, and only where that gave a new or lower form. A hop moves an O or H by over 1.5 Å to another site, or changes what an H is bonded to. It keeps any trapped electrons at every minimum and saddle on its way, and in r²SCAN has a barrier back of at least 0.15 eV. Its barrier is r²SCAN's highest saddle over the start, with no zero-point energy or correction for images. Where it has several, those within 0.1 eV of that one were tested too, and some lower ones, as where its prefactor is large. Its rate adds the waiting time over any of them that lengthens the wait by a quarter or more in some method. An untested one may still be the slowest. A rate is along that one way, and counts no time in any minimum but the start. A hop's end may fall further. A single hop may be undone, so these aren't the activation energies of diffusion. Climbing-image nudged elastic bands (NEBs) ran towards the likeliest neighbouring minima. A saddle was sought at each hump, and any that converged was relaxed down both sides, until saddles, or NEBs with no hump, joined the two ends, or a few rounds had run. The lowest hops found are given, with each sort of end in turn. Rates are from harmonic transition-state theory with quantum modes and no thermal expansion, times Skodje and Truhlar's tunnelling factor for a parabolic barrier. A prefactor is one saddle's rate divided by exp(−barrier/kT), so it includes the zero-point energy, which the barrier leaves out. Every method's rate has r²SCAN's prefactor, in which any other mode within 15 cm⁻¹ of zero counts as 15. The modes are the whole cell's, at the lower cutoff. Structures and charges are r²SCAN's. In, Ga and Zn count as bonded to O within 2.65, 2.35 and 2.5 Å, and to H within 2.45, 2.2 and 2.25. A bond to O is broken or made if it passes that by 0.15 Å on both sides. Coordinates are in Å from the O, the vacant site, the H or the middle of two H.", "film's_making": "The film is modelled by 8 cubic, periodic and stoichiometric cells of 180 atoms, with no surface and no hydrogen of their own. A learned potential cooled each from a melt, at 10 K/ps from 1,900 to 700 K, at no pressure. r²SCAN relaxed the cells to zero pressure, though a cube keeps a shear stress of about 1 GPa, and aged them: it put a vacancy (neutral, and +2) or a proton at each O, or a hydride beside each metal atom, relaxed, undid that and relaxed again, and kept any form that was over 0.04 eV lower with no O–O or metal–metal bond. A wider search can still find lower ones. A sputtered or ALD film isn't made so, and its structure may differ.", "known_errors": "At 34 sites r²SCAN's search was repeated with twice the effort and another seed. Of their 50 lowest barriers, 37 stayed within 0.05 eV. The rest moved by a median of 24%, and three several-fold, mostly as the defect began in another form. At the full cutoff and with opposite finite differences, 12 hops' r²SCAN prefactors moved by 0.08 of a decade (root mean square; 20%), but the harmonic approximation itself wasn't tested. Converged again in cells eight times as large, in r²SCAN at the lower cutoff, 61 barriers moved by 0.10 eV (root mean square; 12% of their mean), and most where the defect rearranges the film widely. Nine more had saddles whose filled level lay over r²SCAN's conduction edge or within 0.3 eV of it, and at least four of those ionised. Even with their electrons kept at the defect, the nine fell by 25% on average (17% in HSE06 at those structures), and two by over 75%. At the same structures, 31 r²SCAN barriers differed in VASP by 0.05 eV (root mean square; 6%). Against the RPA at the same structures, 36 barriers of defects with H were on average 12% lower in r²SCAN, and 7 to 8% in HSE06 and DD-PBE0, while HISS's scattered by 12%. For 24 of bare vacancies, the root mean square difference was 5% in HSE06 and DD-PBE0, 10% in r²SCAN and 14% in HISS.", "lab_check": "We found no measured barrier or rate that is known to be this defect's, so these values are unchecked. Models of films' anneals and transistors' drift that were built on like calculations have missed their tests against measurements.", "cell": {"atoms": "Ga72 O108", "side_Å": 12.82, "film's_density_g/cm³": 5.26}, "site": "cell 4, site 93 (Ga4), an O that was chosen at random, apart from its cell's others", "charges": [{"charge": "+1", "start": {"vacant_O_site_in_the_perfect_film": {"its_metals_(and_how_many_O_each_has)": "Ga at 1.86 Å (4 O), Ga at 1.94 Å (5 O), Ga at 2.05 Å (5 O), Ga at 2.08 Å (6 O)", "Bader_charge_e": -1.33, "electron's_potential_energy_over_the_mean_at_O_eV": -0.29}, "hydrogen_is": "H on metal", "hydrogen": [{"nearest_O_Å": 2.174, "its_metals": "Ga at 1.56 Å (3 O), Ga at 1.92 Å (4 O)", "Bader_charge_e": -0.46}]}, "search": "36 relaxations at neighbouring places, 28 NEBs and 41 saddles", "hops": [{"hop": "H moves among the metals", "saddles_on_the_way": 3, "at_the_highest": "a rearrangement on the way", "H_moves_Å": [1.76], "film's_change": {"furthest_move": "O by 1.43 Å", "move_over_0.5_Å": "6 O and 3 Ga", "bonds_broken": "4 Ga–O", "bonds_made": "4 Ga–O"}, "saddle": {"its_unstable_mode_moves_most": "O", "hydrogen": [{"nearest_O_Å": 2.085, "its_metals": "Ga at 1.56 Å (3 O), Ga at 2.13 Å (4 O)", "Bader_charge_e": -0.45}], "moving_O's_metals": "Ga at 1.81 Å (4 O), Ga at 1.85 Å (4 O)", "atoms_within_3.5_Å_of_the_moving_O_xyz": "O 0.00 0.00 0.00; Ga -0.42 1.29 1.20; Ga 1.52 -1.06 -0.03; H -0.20 -2.24 -0.47; Ga -1.49 -1.69 -1.15; O -2.12 -0.02 -1.70; O 2.82 0.05 -0.59; Ga -0.82 0.91 -2.64; O 1.10 1.49 2.29; O -1.08 2.76 0.30; O 1.96 -1.38 1.82; O -1.72 1.03 2.51; Ga 2.42 1.43 -1.66; O 0.98 1.40 -2.83; O 1.75 -2.94 -0.70", "imaginary_wavenumber_cm⁻¹": 89}, "end": {"hydrogen_is": "H on metal", "hydrogen": [{"nearest_O_Å": 2.35, "its_metals": "Ga at 1.63 Å (4 O), Ga at 1.82 Å (4 O)", "Bader_charge_e": -0.47}]}, "end_over_the_start_eV": {"r²SCAN": 0.49, "HSE06": 0.55, "DD-PBE0": 0.58, "HISS": 0.67, "HSE06, relaxed": 0.55}, "barrier_eV": {"r²SCAN": 0.91, "HSE06": 0.89, "DD-PBE0": 0.91, "HISS": 0.97, "HSE06, relaxed": 0.89}, "barrier's_range_across_methods": {"eV": 0.08, "percent_of_their_mean": 9}, "zero-point_change_eV": -0.02, "other_saddles_that_slow_it": [{"over_r²SCAN's_highest_eV": {"r²SCAN": -0.03, "HSE06": -0.02, "DD-PBE0": -0.02, "HISS": -0.01}, "imaginary_wavenumber_cm⁻¹": 72, "zero-point_change_eV": -0.02, "prefactor_THz": {"100 °C": 3.7, "250 °C": 3.4, "400 °C": 3.3}}], "rates": {"100 °C": {"prefactor_THz": 23.0, "log10_of_the_rate_per_second": {"r²SCAN": 0.6, "HSE06": 0.8, "DD-PBE0": 0.4, "HISS": -0.4, "HSE06, relaxed": 0.8}, "range_in_decades": 1.2, "H's_rate_over_D's": 0.9}, "250 °C": {"prefactor_THz": 22.0, "log10_of_the_rate_per_second": {"r²SCAN": 4.0, "HSE06": 4.1, "DD-PBE0": 3.8, "HISS": 3.2, "HSE06, relaxed": 4.1}, "range_in_decades": 0.9, "H's_rate_over_D's": 1.0}, "400 °C": {"prefactor_THz": 21.0, "log10_of_the_rate_per_second": {"r²SCAN": 5.9, "HSE06": 6.0, "DD-PBE0": 5.8, "HISS": 5.3, "HSE06, relaxed": 6.0}, "range_in_decades": 0.7, "H's_rate_over_D's": 1.0}}, "notes": ["Its rates, and H's over D's (in r²SCAN), count the other saddle given too, while the barrier and the prefactor beside them are those of r²SCAN's highest alone. A height over it is from single points at both saddles, as the search left them, with spin tested only at a narrow gap. Relaxed HSE06 takes HSE06's."]}, {"hop": "H moves among the metals", "saddles_on_the_way": 3, "H_moves_Å": [3.4], "film's_change": {"furthest_move": "O by 1.60 Å", "move_over_0.5_Å": "4 O", "bonds_broken": "4 Ga–O", "bonds_made": "3 Ga–O"}, "saddle": {"its_unstable_mode_moves_most": "H", "hydrogen": [{"nearest_O_Å": 2.273, "its_metals": "Ga at 1.66 Å (4 O), Ga at 2.02 Å (4 O)", "Bader_charge_e": -0.48}], "atoms_within_3.5_Å_of_the_moving_H_xyz": "H 0.00 0.00 0.00; Ga -0.69 1.24 -0.86; Ga -1.02 0.03 1.74; O -2.12 0.77 0.31; O 0.71 -0.78 2.06; O 2.29 -0.05 -0.65; Ga 2.12 -1.11 0.85; O 0.62 2.47 0.11; O -0.27 0.40 -2.54; Ga 1.40 -0.35 -2.36; Ga 2.34 1.74 0.02; O 0.46 -2.15 -2.13; O 1.42 -2.77 0.56; Ga -0.09 -2.66 1.85; O -1.68 -1.66 2.31", "imaginary_wavenumber_cm⁻¹": 116}, "end": {"hydrogen_is": "H on metal", "hydrogen": [{"nearest_O_Å": 2.559, "its_metals": "Ga at 1.54 Å (3 O)", "Bader_charge_e": -0.38}]}, "end_over_the_start_eV": {"r²SCAN": -0.29, "HSE06": -0.28, "DD-PBE0": -0.28, "HISS": -0.31, "HSE06, relaxed": -0.28}, "barrier_eV": {"r²SCAN": 0.92, "HSE06": 0.95, "DD-PBE0": 1.01, "HISS": 1.15, "HSE06, relaxed": 0.95}, "barrier's_range_across_methods": {"eV": 0.22, "percent_of_their_mean": 22}, "zero-point_change_eV": -0.07, "other_saddles_that_slow_it": [{"over_r²SCAN's_highest_eV": {"r²SCAN": -0.05, "HSE06": -0.08, "DD-PBE0": -0.11, "HISS": -0.19}, "imaginary_wavenumber_cm⁻¹": 72, "zero-point_change_eV": -0.02, "prefactor_THz": {"100 °C": 3.7, "250 °C": 3.4, "400 °C": 3.3}}], "rates": {"100 °C": {"prefactor_THz": 13.0, "log10_of_the_rate_per_second": {"r²SCAN": 0.4, "HSE06": 0.2, "DD-PBE0": -0.5, "HISS": -2.4, "HSE06, relaxed": 0.2}, "range_in_decades": 2.8, "H's_rate_over_D's": 1.1}, "250 °C": {"prefactor_THz": 8.6, "log10_of_the_rate_per_second": {"r²SCAN": 3.8, "HSE06": 3.6, "DD-PBE0": 3.2, "HISS": 1.9, "HSE06, relaxed": 3.6}, "range_in_decades": 1.9, "H's_rate_over_D's": 1.0}, "400 °C": {"prefactor_THz": 7.1, "log10_of_the_rate_per_second": {"r²SCAN": 5.6, "HSE06": 5.6, "DD-PBE0": 5.2, "HISS": 4.2, "HSE06, relaxed": 5.5}, "range_in_decades": 1.4, "H's_rate_over_D's": 1.0}}, "notes": ["Its rates, and H's over D's (in r²SCAN), count the other saddle given too, while the barrier and the prefactor beside them are those of r²SCAN's highest alone. A height over it is from single points at both saddles, as the search left them, with spin tested only at a narrow gap. Relaxed HSE06 takes HSE06's."]}, {"hop": "from H on metal to a hydroxyl", "saddles_on_the_way": 2, "H_moves_Å": [2.15], "film's_change": {"furthest_move": "O by 0.80 Å", "move_over_0.5_Å": "1 O", "bonds_broken": "1 Ga–O", "bonds_made": "1 Ga–O"}, "saddle": {"its_unstable_mode_moves_most": "H", "hydrogen": [{"nearest_O_Å": 1.216, "next_O_Å": 2.39, "between_those_O_Å": 2.79, "nearest_O's_metals": "Ga at 1.94 Å (5 O), Ga at 1.96 Å (4 O), Ga at 2.20 Å (6 O)", "Bader_charge_e": 0.19}], "atoms_within_3.5_Å_of_the_moving_H_xyz": "H 0.00 0.00 0.00; O -0.05 -1.12 -0.46; Ga -0.45 1.59 0.87; Ga -0.63 -1.22 1.41; Ga -1.38 -0.59 -1.76; O -0.39 1.13 -2.07; Ga 1.44 0.80 -2.26; O 0.95 -1.28 2.36; O -0.09 1.42 2.75; O 3.02 -0.08 0.72; O 0.41 3.14 0.50; Ga 1.08 -2.37 -1.87; O 2.30 -0.83 -2.16; O -0.31 -1.42 -3.04; O -2.30 2.27 0.97; O -2.18 -0.80 2.46; O -3.00 0.29 -1.73; O -1.38 -2.90 1.32", "imaginary_wavenumber_cm⁻¹": 1197}, "end": {"hydrogen_is": "a hydroxyl", "hydrogen": [{"nearest_O_Å": 0.972, "next_O_Å": 2.29, "between_those_O_Å": 3.19, "nearest_O's_metals": "Ga at 2.03 Å (6 O), Ga at 2.03 Å (5 O), Ga at 2.24 Å (4 O)", "Bader_charge_e": 0.58}], "trapped_electrons": {"of_the_highest_filled_level": "Ga with 3 O has 21% (and gains 0.65 e), Ga with 4 O has 17% (and gains 0.55 e)", "closest_of_those_metals": "Ga–Ga at 2.49 Å, against 3.08 in the perfect film"}}, "end_over_the_start_eV": {"r²SCAN": 0.37, "HSE06": 0.35, "DD-PBE0": 0.41, "HISS": 0.55, "HSE06, relaxed": 0.35}, "barrier_eV": {"r²SCAN": 1.08, "HSE06": 1.11, "DD-PBE0": 1.18, "HISS": 1.33, "HSE06, relaxed": 1.11}, "barrier's_range_across_methods": {"eV": 0.25, "percent_of_their_mean": 22}, "zero-point_change_eV": -0.09, "rates": {"100 °C": {"prefactor_THz": 450.0, "log10_of_the_rate_per_second": {"r²SCAN": 0.1, "HSE06": -0.3, "DD-PBE0": -1.3, "HISS": -3.3, "HSE06, relaxed": -0.3}, "range_in_decades": 3.4, "H's_rate_over_D's": 3.8}, "250 °C": {"prefactor_THz": 140.0, "log10_of_the_rate_per_second": {"r²SCAN": 3.7, "HSE06": 3.5, "DD-PBE0": 2.8, "HISS": 1.3, "HSE06, relaxed": 3.5}, "range_in_decades": 2.4, "H's_rate_over_D's": 2.3}, "400 °C": {"prefactor_THz": 86.0, "log10_of_the_rate_per_second": {"r²SCAN": 5.8, "HSE06": 5.6, "DD-PBE0": 5.1, "HISS": 4.0, "HSE06, relaxed": 5.7}, "range_in_decades": 1.9, "H's_rate_over_D's": 1.9}}}]}], "note_on_the_runs": "A run of rough relaxations has up to four, with the time of all and the steps of the longest.", "run_times": ["rough r²SCAN relaxations of a search, in our DFT code, 9 runs (180 atoms): 366 to 646 s each on 8 vCPUs (AMD EPYC, Intel Xeon).", "rough r²SCAN bands, with their saddles and descents, in our DFT code, 28 runs (180 atoms): 229 to 2,420 s each on 8 vCPUs (AMD EPYC, Intel Xeon).", "r²SCAN saddle search and single point, in our DFT code, 3 runs (180 atoms): 330 to 368 s each on 8 vCPUs (AMD EPYC).", "single points in HSE06, DD-PBE0, HISS, with the search for lower states, in our DFT code, 6 runs (180 atoms): 39 to 53 s each on one H200.", "HSE06 saddle search and single point, in our DFT code, 3 runs (180 atoms): 22 to 35 s each on one H200.", "r²SCAN relaxation and single point, in our DFT code, 3 runs (180 atoms): 281 to 310 s each on 8 vCPUs (AMD EPYC).", "HSE06 relaxation and single point, in our DFT code, 3 runs (180 atoms): 23 to 30 s each on one H200.", "the whole cell's rough r²SCAN force constants, by finite differences, in our DFT code, 4 runs (180 atoms): 184 to 204 s each on one H200.", "the whole cell's rough r²SCAN force constants, by finite differences, in our DFT code (180 atoms): 185 s on one H100.", "single points in r²SCAN, HSE06, DD-PBE0, HISS, with the search for lower states, in our DFT code, 3 runs (180 atoms): 38 to 43 s each on one H100."]}